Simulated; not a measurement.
{"property": "how strain changes a point defect's energies", "host": "β-Ga2O3", "formula": "Ga2O3", "defect": "Fe on a site of Ga paired with Li on a site of Ga", "symbol": "Fe_Ga–Li_Ga", "method": "Plane-wave PAW DFT, in a supercell of 170 sites with one k-point away from Γ, Gaussian smearing of 0.01 eV and no symmetry, at 0 K and without vibrations, dispersion or spin–orbit coupling. Each charge starts from its own lowest site, structure and spin, which a search of many sites, rebonded shapes and random moves had found in r²SCAN and HSE06, without strain and with an older build. HSE06 relaxed the atoms to 0.005 eV/Å without strain, and to 0.01 at each strain of the series. DD-r²SCAN and r²SCAN each moved the atoms again, without strain. Each method has its own lattice and elastic constants, and its cutoff's middle is 510 eV in HSE06, 570 eV in DD-r²SCAN and 570 eV in r²SCAN. DD-r²SCAN is a dielectric-dependent global hybrid on r²SCAN, whose 26.5% of exact exchange is the inverse of r²SCAN's optical permittivity. G₀W₀ gives only the slope of the host's gap, on r²SCAN's orbitals and lattice and among 4×2×2 k-points, and warned that its gap or screening isn't converged. Each relaxed cell was searched for lower electronic states, with an open shell's net spin held. A strained one starts from the unstrained structure and magnetic order, so another form may come lower under strain. Dipoles come from the stress less the perfect supercell's, averaged over the defect's own symmetry. Charged formation energies have Kumagai and Oba's correction, with r²SCAN's static permittivity and its slope in the strain. Their dipoles take the band edge's own slope, in place of the program's estimated offset.", "known_error": "Against measurements, and as a share of their mean size, HSE06 missed the volumes of 12 dopants in Si, Ge, GaAs and diamond by 20% on average, the pressure shifts of 16 levels in Si, Ge, GaAs and InP by 19%, and the traceless dipoles of 6 defects in Si and diamond by 26%, with every clear sign right. Most of those levels' shifts are largely the band's own. No other host was checked, and so no oxide or nitride.", "definitions": "Strain and stress are positive in tension. The conventional cell's a lies along x and its b in the plane of x and y, and tensors are listed as xx, yy, zz, yz, xz and xy. The elastic dipole is minus the formation energy's slope in the strain, with the atoms' chemical potentials fixed. The relaxation volume is that energy's slope in the pressure, where 1 Å³ is 6.24 meV/GPa. It's the crystal's change of volume at a fixed number of sites. An atom's listed neighbours are only its nearest, and may leave out bonds that are over about a tenth longer. A charged defect's values depend on where its electrons go, and have the Fermi level tied to the valence band's top unless they name the conduction band. Where a strain splits either edge, dipoles and slopes take its mean, while the series takes the highest valence state and the lowest conduction one. Under biaxial strain the crystal is a film on the named plane with a free face, and under uniaxial stress a bar along the named direction with free sides, both by linear elasticity. The values hold only for the printed form and its copies under the host's symmetry. Any form on an unlike site or along an unlike bond wasn't strained, though it can lie close in energy and have slopes of the other sign.", "notes": ["By the search it can also take the charge +1 and +2, at which it wasn't strained.", "All the methods share a supercell and k-point that needn't have the host's symmetry. Where an unpaired electron has nearly equal orbitals to choose from, that can pick one or turn the dipole."], "host_crystal": {"space_group": "C2/m", "a_b_c_Å": {"HSE06": [12.279, 3.042, 5.808], "DD-r²SCAN": [12.163, 3.017, 5.77], "r²SCAN": [12.256, 3.04, 5.809]}, "β_in_HSE06_degrees": 103.8, "volume_per_atom_Å3": {"HSE06": 10.53, "DD-r²SCAN": 10.28, "r²SCAN": 10.51}, "bulk_modulus_GPa": {"HSE06": 181, "DD-r²SCAN": 197, "r²SCAN": 181}, "elastic_constants_in_HSE06_GPa": {"C11": 246, "C12": 127, "C13": 135, "C15": -19, "C22": 357, "C23": 81, "C25": 14, "C33": 358, "C35": 8, "C44": 52, "C46": 18, "C55": 76, "C66": 99}, "band_gap_eV": {"HSE06": 4.19, "DD-r²SCAN": 5.74, "r²SCAN": 3.02}, "gap_under_pressure_meV_per_GPa": {"HSE06": 46.3, "DD-r²SCAN": 44.7, "r²SCAN": 45.0, "G₀W₀": 53.8}, "dipole_to_add_per_unit_charge_for_the_conduction_band_in_HSE06_eV": [8.4, 7.8, 9.0, 0.0, -0.6, 0.0]}, "states": [{"charge": 0, "net_spin_μB": 5, "structure_in_HSE06": {"point_group_within_0.04_Å": "1", "in_words": "One Li has 4 O at 1.81 to 2.01 Å, and lies 0.22 Å from a site of Ga, which in the perfect crystal has 4 neighbours at a mean 1.84 Å. One Fe has 1 O at 1.73 Å and 5 O at 1.93 to 2.12 Å, and lies on a site of Ga, which in the perfect crystal has 6 neighbours at a mean 2.00 Å. The largest moments, in μB, are 3.47 on Fe, 0.87 on O, 0.14 on O and 0.12 on O.", "nearest_atoms_Å": ["Li -1.43 0.78 -0.20", "Fe 1.42 -0.78 0.20", "O -0.28 -0.81 -0.10", "O -0.41 2.28 -0.11", "O -2.88 0.74 0.99", "O 1.79 -2.28 -0.95", "O 3.25 -0.79 0.81", "O 1.83 0.73 -0.96", "O -1.83 0.75 -2.17", "O 1.29 0.71 1.62", "O 1.28 -2.32 1.64"]}, "Bader_charges_and_volumes_in_HSE06": "Li +0.89 e and 2.9 Å³; Fe +2.02 e and 6.9 Å³; the perfect host's Ga +2.01 e and 7.7 Å³; the perfect host's O -1.34 e and 12.4 Å³", "elastic_dipole_eV": {"HSE06": [-1.9, 0.6, 1.5, -0.7, -0.7, -0.7], "DD-r²SCAN": [-1.4, 0.8, 1.5, -0.5, -0.6], "r²SCAN": [-1.6, -0.3, 0.6, -0.8, -1.1, -0.7]}, "relaxation_volume_Å3": {"HSE06": -0.2, "DD-r²SCAN": 0.0, "r²SCAN": -0.6}, "slopes_of_the_formation_energy": {"meV_per_%_of_biaxial_strain": {"(0 0 1)": {"HSE06": 23, "DD-r²SCAN": 17, "r²SCAN": 25}}, "meV_per_%_of_strain_under_uniaxial_stress": {"[1 0 0]": {"HSE06": 28, "DD-r²SCAN": 23, "r²SCAN": 21}}}}, {"charge": -1, "net_spin_μB": 4, "structure_in_HSE06": {"point_group_within_0.04_Å": "1", "in_words": "One Li has 3 O at 1.83 to 1.93 Å and 1 O at 2.10 Å, and lies on a site of Ga, which in the perfect crystal has 4 neighbours at a mean 1.84 Å. One Fe has 1 O at 1.70 Å and 5 O at 1.94 to 2.12 Å, and lies on a site of Ga, which in the perfect crystal has 6 neighbours at a mean 2.00 Å. The largest moments, in μB, are 3.46 on Fe, 0.14 on O and 0.11 on O.", "nearest_atoms_Å": ["Li -0.08 -0.74 -1.53", "Fe 0.08 0.74 1.53", "O 0.37 -0.59 0.52", "O -1.09 0.78 -1.72", "O -1.07 -2.28 -1.68", "O -1.83 0.76 1.23", "O 1.38 -0.76 -2.79", "O 0.42 2.26 0.36", "O -0.08 2.20 2.90", "O 1.98 0.75 2.22", "O -0.07 -0.79 3.00"]}, "Bader_charges_and_volumes_in_HSE06": "Li +0.89 e and 2.9 Å³; Fe +1.99 e and 7.0 Å³", "elastic_dipole_eV": {"HSE06": [0.9, -2.0, 1.5, -1.7, -0.7, -0.3], "DD-r²SCAN": [1.4, -1.4, 1.7, -1.3, -0.4], "r²SCAN": [1.1, -1.9, 1.0, -1.8, -0.5, -0.3]}, "relaxation_volume_Å3": {"HSE06": 0.2, "DD-r²SCAN": 0.5, "r²SCAN": 0.2}, "relaxation_volume_with_the_Fermi_level_at_the_conduction_band_Å3": {"HSE06": -7.2, "DD-r²SCAN": -6.6, "r²SCAN": -7.1}, "slopes_of_the_formation_energy": {"meV_per_%_of_biaxial_strain": {"(0 0 1)": {"HSE06": 22, "DD-r²SCAN": 11, "r²SCAN": 15}}, "meV_per_%_of_strain_under_uniaxial_stress": {"[1 0 0]": {"HSE06": -8, "DD-r²SCAN": -11, "r²SCAN": -11}}}}, {"charge": -2, "net_spin_μB": 5, "structure_in_HSE06": {"point_group_within_0.04_Å": "1", "in_words": "One Li has 6 O at 1.99 to 2.28 Å, and lies on a site of Ga, which in the perfect crystal has 6 neighbours at a mean 2.00 Å. One Fe has 5 O at 1.85 to 2.08 Å, and lies on a site of Ga, which in the perfect crystal has 6 neighbours at a mean 2.00 Å. The largest moments, in μB, are 4.20 on Fe, 0.22 on O, 0.11 on O and 0.10 on O.", "nearest_atoms_Å": ["Li 0.00 -1.48 -0.02", "Fe 0.00 1.48 0.02", "O 0.45 0.15 -1.19", "O -1.96 -1.46 -0.31", "O -1.97 1.57 -0.30", "O -0.15 0.18 1.54", "O 0.45 -3.09 -1.15", "O 0.32 3.13 -1.12", "O 1.93 1.62 0.76", "O 1.95 -1.46 0.84", "O -0.16 -3.14 1.52"]}, "Bader_charges_and_volumes_in_HSE06": "Li +0.90 e and 3.0 Å³; Fe +1.95 e and 7.6 Å³", "elastic_dipole_eV": {"HSE06": [5.9, 6.1, 6.9, 0.0, -0.4, 0.0], "r²SCAN": [6.0, 5.8, 6.5, 0.1, -0.2, 0.1]}, "relaxation_volume_Å3": {"HSE06": 5.5, "DD-r²SCAN": 5.2, "r²SCAN": 5.4}, "relaxation_volume_with_the_Fermi_level_at_the_conduction_band_Å3": {"HSE06": -9.3, "DD-r²SCAN": -9.1, "r²SCAN": -9.0}, "slopes_of_the_formation_energy": {"meV_per_%_of_biaxial_strain": {"(0 0 1)": {"HSE06": -78, "DD-r²SCAN": -75, "r²SCAN": -77}}, "meV_per_%_of_strain_under_uniaxial_stress": {"[1 0 0]": {"HSE06": -18, "DD-r²SCAN": -14, "r²SCAN": -21}}}}], "levels": [{"transition": "(0/-1)", "notes": ["These charges' lowest forms are different centres, on unlike sites, along unlike axes or with their parts exchanged. So this level and its shifts hold only if the defect can move from one to the other."], "above_the_valence_band_eV": {"HSE06": 1.31, "DD-r²SCAN": 2.1, "r²SCAN": 0.52}, "growth_of_its_distance_from_the_valence_band_meV_per_GPa": {"HSE06": 2, "DD-r²SCAN": 3, "r²SCAN": 5}, "growth_of_its_distance_from_the_conduction_band_meV_per_GPa": {"HSE06": 44, "DD-r²SCAN": 41, "r²SCAN": 40}}, {"transition": "(-1/-2)", "notes": ["These charges' lowest forms are different centres, on unlike sites, along unlike axes or with their parts exchanged. So this level and its shifts hold only if the defect can move from one to the other."], "above_the_valence_band_eV": {"HSE06": 1.77, "DD-r²SCAN": 2.17, "r²SCAN": 1.56}, "growth_of_its_distance_from_the_valence_band_meV_per_GPa": {"HSE06": 33, "DD-r²SCAN": 29, "r²SCAN": 33}, "growth_of_its_distance_from_the_conduction_band_meV_per_GPa": {"HSE06": 13, "DD-r²SCAN": 16, "r²SCAN": 12}}], "agreement_of_the_methods": "Each of the defect's volumes and slopes has 3 methods. Of the 13 that aren't close to zero, they agree on every sign, and their range is a median 20% of the largest size. They agree on the order of the charges' volumes.", "series_in_HSE06": {"hydrostatic_pressure": {"volume_change_%": [-1.5, 0.0, 1.5], "pressure_GPa": [2.8, 0.0, -2.63], "band_gap_eV": [4.316, 4.19, 4.065], "charge_0": {"change_in_formation_energy_meV": [-9, 0, -1], "mean_distance_from_Li_to_its_4_nearest_O_Å": [1.893, 1.913, 1.933], "mean_distance_from_Fe_to_its_3_nearest_O_Å": [1.854, 1.86, 1.866]}, "charge_-1": {"change_in_formation_energy_meV": [-3, 0, -8], "mean_distance_from_Li_to_its_3_nearest_O_Å": [1.853, 1.866, 1.88], "mean_distance_from_Fe_to_its_1_nearest_O_Å": [1.697, 1.698, 1.699]}, "charge_-2": {"change_in_formation_energy_meV": [89, 0, -100], "mean_distance_from_Li_to_its_4_nearest_O_Å": [2.034, 2.048, 2.062], "mean_distance_from_Fe_to_its_5_nearest_O_Å": [1.983, 1.991, 1.999]}, "(0/-1)_between_different_centres_above_the_valence_band_eV": [1.318, 1.312, 1.305], "(-1/-2)_between_different_centres_above_the_valence_band_eV": [1.861, 1.769, 1.677]}, "biaxial_strain_on_(0 0 1)": {"strain_%": [-2.0, -1.0, 0.0, 1.0, 2.0], "stress_GPa": [-7.17, -3.62, 0.0, 3.62, 7.17], "volume_change_per_unit_strain": 1.39, "band_gap_eV": [4.386, 4.293, 4.19, 4.038, 3.861], "rise_of_the_valence_top_beyond_its_mean_slope_meV": [-2, -1, 0, 41, 98], "charge_0": {"change_in_formation_energy_meV": [-72, -30, 0, 14, 11], "mean_distance_from_Li_to_its_4_nearest_O_Å": [1.878, 1.895, 1.913, 1.932, 1.953], "mean_distance_from_Fe_to_its_3_nearest_O_Å": [1.85, 1.855, 1.86, 1.865, 1.869]}, "charge_-1": {"change_in_formation_energy_meV": [-70, -28, 0, -28, -88], "mean_distance_from_Li_to_its_3_nearest_O_Å": [1.831, 1.848, 1.866, 1.888, 1.912], "mean_distance_from_Fe_to_its_1_nearest_O_Å": [1.696, 1.697, 1.698, 1.7, 1.701]}, "charge_-2": {"change_in_formation_energy_meV": [112, 68, 0, -172, -399], "mean_distance_from_Li_to_its_4_nearest_O_Å": [2.032, 2.038, 2.048, 2.061, 2.075], "mean_distance_from_Fe_to_its_5_nearest_O_Å": [1.979, 1.984, 1.991, 1.998, 2.006]}, "(0/-1)_between_different_centres_above_the_valence_band_eV": [1.314, 1.314, 1.312, 1.27, 1.213], "(-1/-2)_between_different_centres_above_the_valence_band_eV": [1.951, 1.865, 1.769, 1.624, 1.457]}, "uniaxial_stress_along_[1 0 0]": {"strain_%": [-1.0, 0.0, 1.0], "stress_GPa": [-1.6, 0.0, 1.59], "volume_change_per_unit_strain": 0.39, "band_gap_eV": [4.221, 4.19, 4.157], "charge_0": {"change_in_formation_energy_meV": [-28, 0, 28], "mean_distance_from_Li_to_its_4_nearest_O_Å": [1.908, 1.913, 1.918], "mean_distance_from_Fe_to_its_3_nearest_O_Å": [1.857, 1.86, 1.863]}, "charge_-1": {"change_in_formation_energy_meV": [4, 0, -15], "mean_distance_from_Li_to_its_3_nearest_O_Å": [1.862, 1.866, 1.871], "mean_distance_from_Fe_to_its_1_nearest_O_Å": [1.7, 1.698, 1.699]}, "charge_-2": {"change_in_formation_energy_meV": [17, 0, -25], "mean_distance_from_Li_to_its_4_nearest_O_Å": [2.045, 2.048, 2.052], "mean_distance_from_Fe_to_its_5_nearest_O_Å": [1.988, 1.991, 1.994]}, "(0/-1)_between_different_centres_above_the_valence_band_eV": [1.344, 1.312, 1.269], "(-1/-2)_between_different_centres_above_the_valence_band_eV": [1.781, 1.769, 1.758]}}, "run_times": ["HSE06 relaxation and search for lower states of the perfect supercell, in the DFT code (170 atoms): 29 s on one H200.", "HSE06 relaxation and search for lower states, in the DFT code, 3 runs (170 atoms): 31 to 79 s each on one H100.", "HSE06 relaxations and searches for lower states under strain of the perfect supercell, in the DFT code, 2 runs (170 atoms): 53 to 57 s each on one H200.", "HSE06 relaxations and searches for lower states under strain of the perfect supercell, in the DFT code (170 atoms): 91 s on one H100.", "HSE06 relaxations and searches for lower states under strain, in the DFT code, 3 runs (170 atoms): 199 to 270 s each on one H100.", "DD-r²SCAN relaxation and search for lower states of the perfect supercell, in the DFT code (170 atoms): 42 s on one H200.", "DD-r²SCAN relaxation and search for lower states, in the DFT code, 3 runs (170 atoms): 42 to 87 s each on one H100.", "r²SCAN relaxation and search for lower states of the perfect supercell, in the DFT code (170 atoms): 139 s on 8 vCPUs (AMD EPYC).", "r²SCAN relaxation and search for lower states, in the DFT code, 3 runs (170 atoms): 336 to 570 s each on 8 vCPUs (AMD EPYC 9755)."]}